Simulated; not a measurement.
{"formula": "La3Pt6Zn2", "space_group": "Im-3m", "property": "Bader charges", "method": {"name": "r²SCAN, with Bader's analysis of the density", "program": "our DFT code", "known_error": "In our tests on over 100 crystals, our DFT code's and VASP's mean charges of an element differed by 0.01 e in the median, and by about 0.3 e at most, in perchlorates, where our DFT code's match a calculation with all the electrons."}, "notes": ["A Bader charge is not an oxidation state: in a salt it's usually smaller, and in an alloy it also counts how the atoms share the space.", "Our own script averages the atoms' charges, and gives any maximum of the density on a bond between two like atoms of a non-metal or metalloid to those atoms.", "Electrons between the atoms, as in an electride, count as an atom's unless the density has a maximum there.", "The values leave out spin–orbit coupling."], "values": {"mean_charges_e": {"La": 1.44, "Pt": -0.83, "Zn": 0.38}, "mean_basin_volumes_Å3": {"La": 23.9, "Pt": 21.1, "Zn": 13.9}, "electrons_outside_the_atoms_per_formula_unit": 0.07}, "structure": {"cell": {"a": 9.691}, "sites": [["La", "12e", 0.3031, 0, 0], ["Pt", "24h", 0, 0.3231, 0.3231], ["Zn", "8c", 0.25, 0.25, 0.25]], "relaxed_in": "r²SCAN", "starting_structure": "a guess, made by putting other elements into a known structure and scaling its cell"}, "ground_state": {"method": "r²SCAN", "program": "our DFT code", "energy_above_hull_meV_per_atom": 69, "magnetic_order": "none"}, "notes_on_the_results": {"notes": ["The density has maxima away from the nuclei, whose 0.07 electrons per formula unit belong to no atom."]}, "run_times": {"this_property": ["Our DFT code, r²SCAN single point with Bader charges (22 atoms, 6×6×6 k-mesh): 94 s on 4 vCPUs (Intel Xeon)."]}}